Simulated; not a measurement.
{"material": "amorphous Ta₄₀Si₃₅Y₂₅ oxynitride with 29% N", "family": "silicate, aluminate and oxynitride glasses", "design": {"Al": 0, "Mg": 0, "Sr": 0, "La": 0, "Y": 25, "Sc": 0, "Ta": 40, "Ti": 0, "nitrogen": 29}, "nominal_atomic_percent": {"Ta": 14.22, "Si": 12.45, "Y": 8.89, "O": 45.75, "N": 18.69}, "method": "One small cell of this glass, which a learned potential quenched from the melt. r²SCAN in the DFT code relaxed the atoms without spin, in a cell whose volume the potential had set, and HSE06 was run on the result. A gap lies between a cell's highest filled and lowest empty levels at Γ, so tail and defect states count. The formation energy is from the elements' crystals and O₂ and N₂ molecules, with no correction. The quench is many orders of magnitude faster than any real melt's, and the glass has no hydrogen or pores, so a deposited film may be denser or lighter. This composition may crystallise, unmix or lose nitrogen when it is really melted.", "check_against_measurements": "None of these values has been checked against measurements.", "atoms_in_the_cell": {"N": 15, "O": 37, "Si": 10, "Ta": 11, "Y": 8}, "shows_crystalline_order": false, "formation_energy_ev_per_atom": -2.561, "r2scan_gap_ev": 2.904, "hse06_gap_ev": 3.792, "relaxation": {"converged": true, "steps": 9, "energy_change_ev": -0.321, "largest_force_left_ev_per_angstrom": 0.042}, "structure_from_the_learned_potential": {"cubic_cell_side_angstrom": 10.356, "positions_angstrom": {"N": [[7.221, 9.515, 3.17], [8.904, 4.181, 5.977], [0.809, 8.596, 9.194], [6.157, 7.431, 4.877], [0.852, 9.733, 4.83], [7.141, 1.405, 7.348], [4.244, 0.996, 1.487], [7.851, 9.618, 5.711], [5.074, 3.864, 2.009], [5.47, 5.704, 10.22], [3.348, 3.779, 4.179], [1.792, 1.06, 10.267], [1.107, 2.973, 4.981], [9.079, 1.464, 5.294], [9.386, 10.073, 7.955]], "O": [[1.657, 7.417, 3.222], [6.278, 3.055, 0.024], [2.95, 6.935, 0.893], [3.154, 1.225, 4.693], [3.753, 5.799, 6.356], [7.345, 0.916, 1.005], [6.203, 1.76, 3.671], [6.104, 9.562, 8.58], [7.495, 4.993, 1.518], [3.986, 7.352, 8.861], [2.452, 8.086, 6.027], [4.093, 6.198, 3.241], [2.971, 5.013, 9.48], [5.02, 10.246, 6.238], [2.421, 9.416, 1.741], [2.578, 3.511, 7.455], [5.718, 4.035, 6.822], [0.344, 5.287, 8.229], [10.221, 7.572, 6.824], [5.323, 8.015, 1.723], [4.668, 1.511, 8.338], [0.744, 5.142, 0.947], [2.227, 0.243, 7.299], [4.044, 9.117, 4.098], [9.371, 7.965, 4.197], [6.978, 6.312, 7.302], [9.366, 6.505, 2.103], [1.91, 1.782, 2.491], [8.705, 7.307, 8.804], [9.481, 10.178, 2.279], [7.86, 8.565, 0.779], [10.341, 2.009, 8.552], [5.918, 4.757, 4.394], [1.196, 5.82, 5.562], [9.469, 3.208, 0.513], [9.429, 3.578, 3.416], [8.196, 4.202, 8.714]], "Si": [[8.436, 0.489, 6.726], [9.783, 3.07, 4.99], [3.878, 6.257, 10.068], [7.951, 9.904, 1.679], [5.687, 0.468, 7.697], [2.338, 2.389, 3.919], [6.095, 4.505, 0.817], [4.567, 4.652, 3.396], [2.58, 0.694, 1.374], [9.758, 8.403, 8.203]], "Ta": [[5.732, 1.915, 1.853], [2.331, 4.335, 5.814], [2.686, 9.972, 5.561], [3.685, 7.981, 2.527], [9.266, 9.988, 4.237], [6.141, 9.31, 4.79], [9.467, 4.58, 1.8], [0.768, 7.658, 4.882], [0.983, 0.321, 8.74], [8.884, 5.361, 7.525], [5.637, 5.901, 6.015]], "Y": [[7.304, 7.184, 2.644], [6.925, 2.84, 5.469], [6.544, 7.68, 9.358], [1.075, 3.652, 9.584], [2.046, 6.884, 7.841], [8.213, 2.118, 9.413], [4.596, 3.566, 8.577], [0.748, 7.51, 1.088]]}}, "structure_relaxed_by_dft": {"cubic_cell_side_angstrom": 10.356, "positions_angstrom": {"N": [[7.233, 9.507, 3.179], [8.951, 4.181, 6.031], [0.77, 8.615, 9.238], [6.238, 7.403, 4.812], [0.872, 9.741, 4.822], [7.123, 1.425, 7.326], [4.265, 0.979, 1.476], [7.83, 9.646, 5.697], [5.093, 3.859, 1.965], [5.452, 5.701, 10.168], [3.408, 3.748, 4.163], [1.847, 1.041, 10.259], [1.137, 3.035, 4.914], [9.122, 1.453, 5.322], [9.341, 10.088, 7.998]], "O": [[1.666, 7.386, 3.27], [6.288, 3.056, 10.334], [2.959, 6.913, 0.913], [3.127, 1.191, 4.657], [3.837, 5.798, 6.32], [7.352, 0.876, 0.943], [6.181, 1.758, 3.629], [6.114, 9.594, 8.601], [7.499, 5.021, 1.477], [3.934, 7.362, 8.872], [2.485, 8.097, 6.048], [4.16, 6.192, 3.244], [2.94, 5.002, 9.487], [5.017, 10.195, 6.255], [2.422, 9.405, 1.77], [2.556, 3.575, 7.42], [5.744, 4.023, 6.762], [0.265, 5.327, 8.327], [10.256, 7.66, 6.836], [5.316, 8.033, 1.694], [4.637, 1.508, 8.327], [0.75, 5.085, 1.057], [2.194, 0.256, 7.29], [4.067, 9.084, 4.1], [9.392, 7.987, 4.229], [6.925, 6.319, 7.299], [9.36, 6.488, 2.146], [1.913, 1.791, 2.457], [8.665, 7.304, 8.756], [9.455, 10.203, 2.28], [7.867, 8.538, 0.8], [10.328, 2.015, 8.562], [5.983, 4.747, 4.338], [1.239, 5.862, 5.687], [9.423, 3.226, 0.515], [9.346, 3.563, 3.457], [8.108, 4.222, 8.74]], "Si": [[8.435, 0.5, 6.743], [9.803, 3.066, 5.021], [3.854, 6.245, 10.05], [7.937, 9.895, 1.671], [5.674, 0.477, 7.686], [2.368, 2.391, 3.887], [6.103, 4.511, 0.766], [4.599, 4.631, 3.361], [2.601, 0.671, 1.379], [9.73, 8.426, 8.222]], "Ta": [[5.756, 1.905, 1.81], [2.358, 4.373, 5.773], [2.705, 9.974, 5.59], [3.703, 7.967, 2.523], [9.207, 9.969, 4.233], [6.131, 9.264, 4.777], [9.451, 4.56, 1.829], [0.791, 7.714, 4.922], [0.97, 0.33, 8.762], [8.841, 5.364, 7.582], [5.68, 5.862, 5.961]], "Y": [[7.312, 7.17, 2.661], [6.922, 2.807, 5.416], [6.528, 7.721, 9.365], [1.055, 3.654, 9.627], [1.989, 6.928, 7.873], [8.196, 2.077, 9.403], [4.595, 3.566, 8.517], [0.76, 7.472, 1.153]]}}, "run_times": ["a learned potential's quench at 7 K/ps in LAMMPS, 4 melts to a run, 4 runs (402 atoms): 5,306 to 5,420 s each on 4 vCPUs (AMD EPYC).", "a learned potential's quench of 6 small cells in LAMMPS (82 atoms): 229 s on 4 vCPUs (AMD EPYC).", "r²SCAN relaxation, 6 runs (81 to 82 atoms): 53 to 113 s each on 16 vCPUs (AMD EPYC, Intel Xeon).", "r²SCAN single point, 6 runs (81 to 82 atoms): 9 to 17 s each on 16 vCPUs (AMD EPYC, Intel Xeon).", "HSE06 single point, 6 runs (81 to 82 atoms): 26 to 46 s each on 16 vCPUs (Intel Xeon)."]}